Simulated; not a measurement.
{"formula": "RbPb2Cl5", "space_group": "P2_1/c", "property": "a U for most anions' p and metals' d shells, and the gap", "method": {"name": "ACBN0, starting from the crystal as relaxed in r²SCAN+rVV10", "program": "Octopus 16.4; Quantum ESPRESSO 7.5", "run_in": "PBEsol+U by ACBN0", "as_run": ["Octopus calculated a U, less its J, for each shell below, from its own orbitals and occupations by ACBN0, self-consistently in PBEsol, without spin or spin–orbit coupling and with no atom moved."], "by_quantity": ["band gap: PBEsol with ACBN0's U's"], "in_general": "ACBN0 gives most anions' p shells and most metals' filled or filling d shells a U, from their Hartree–Fock energy, self-consistently in PBEsol without spin–orbit coupling. Its orbitals aren't orthogonalised, which can change gaps by 1 eV. A magnet starts from its ground state's order, and its orbitals' states aren't searched. On 67 crystals, four magnetic, our tests missed measured gaps by 0.5 eV on average, and by up to 2.4. Octopus calculates the U's and the bands, and Quantum ESPRESSO checks the gap with the same U's. Our own scripts read the gaps from them."}, "notes": ["Octopus calculated a U, less its J, for each shell below, from its own orbitals and occupations by ACBN0, self-consistently in PBEsol, without spin or spin–orbit coupling and with no atom moved.", "The band edges were sought on the k-mesh, and at the ground state's own edges and nearest valleys."], "structure": {"cell": {"a": 8.969, "b": 7.933, "c": 12.452, "beta": 90.12}, "sites": [["Rb", "4e", 0.0097, 0.0602, 0.3322], ["Pb", "4e", 0.2485, 0.566, 0.4935], ["Pb", "4e", 0.4941, -0.0138, 0.6748], ["Cl", "4e", 0.0414, 0.1808, 0.0753], ["Cl", "4e", 0.2768, 0.152, 0.8102], ["Cl", "4e", 0.2712, 0.6859, 0.7212], ["Cl", "4e", 0.2825, 0.5418, 0.9985], ["Cl", "4e", 0.4569, 0.1676, 0.0966]], "relaxed_in": "r²SCAN+rVV10", "starting_structure": "a guess, made by putting other elements into another crystal's structure, and relaxing or resizing it with learned potentials"}, "values": {"band_gap_by_ACBN0_in_eV": 4.73, "mean_U_of_the_most_electronegative_anion's_p_shell_by_ACBN0_in_eV": 5.6}, "notes_on_the_results": {"notes": ["Hubbard U: Pb1 5d 14.66, Pb2 5d 14.66, Cl1 3p 5.56, Cl2 3p 5.72, Cl3 3p 5.78, Cl4 3p 5.50 and Cl5 3p 5.63 eV. No other shell gets one. A state counts towards a U by its share on that shell, so the U is smaller, often by half, where the shell's band mixes with another.", "Band gap: those U's give 4.73 eV (Quantum ESPRESSO, which checks it, gives 4.73 eV). It is indirect, and the least direct one is 4.87 eV. In plain PBEsol, on the same structure, the gap is 3.50 eV."]}, "run_times": {"this_calculation": ["Octopus, PBEsol ACBN0 self-consistent DFT+U ground state with a second run without U (32 atoms, 2×2×2 k-mesh, 48×54×74 real-space grid): 6.1 h on 32 vCPUs (Intel Xeon)."]}}